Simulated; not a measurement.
{"material": "P6₃/mmc Er(0001) on P6₃mc BeO(0001)A", "family": "metals on semiconductors and insulators", "design": {"substrate": "BeO", "film": "Er", "fit": 1}, "method": "One abrupt interface between two stoichiometric slabs in vacuum, at 0 K, with the film strained to the substrate. Indices are on the axes of each space group's standard setting. Each crystal was relaxed beforehand in r²SCAN+rVV10 in VASP. The learned potential PET-MAD ranked its faces and endings, and with D3 chose the arrangement, and but for magnetic metals and some other magnets set the film's thinning and inner displacements and each slab's far face, which DFT holds as they are. r²SCAN+rVV10 in our DFT code (PAW, 480 eV, dipole correction) relaxed up to 6 Å on each side of the interface, and the same atoms of each slab alone, for up to three pairs of endings. The values are those of the pair with the highest work of separation less the cost of its two cuts, which is the potential's less what the bare slabs gain in DFT. Band edges are those of the unstrained bulk crystals in HSE06, plus any spin–orbit shift from r²SCAN in VASP, lined up by the atoms' potentials in each slab's middle, and followed to the interface along any field there.", "check_against_measurements": {"summary": "The barriers were compared with published measurements on 249 pairs, whatever face was measured and with a pair's two barriers related by its measured gap, and were 0.45 eV off for electrons and 0.53 for holes (root mean square), with the largest misses on wide gaps. Their differences between two substrates under one metal beat predicting none, though for electrons only narrowly without the gaps of over 5 eV, but those between two metals on one substrate didn't: they were 0.44 eV off against 0.38, though 70% of those measured at 0.2 eV or more had the right sign. The works were compared with those of 62 pairs, mostly from liquid drops on ceramics or glass and then raised by 28% (the median by which the solid metals' calculated surface energies exceed their liquids' measured surface tensions), and were 0.76 J/m² too high on average, most of all on nitrides, SiC and diamond, and their differences were worse than predicting none (1.04 against 0.54 J/m²). The dipole is unchecked. Where two metals' barriers were calculated to differ by 0.65 eV or more, the measured difference was typically a third of that, so a ranking of metals is the calculation's, and may not hold in real contacts. The 25 electron barriers that were calculated at 0.6 eV or less, with 1.5 eV or more for holes, were 0.5 eV too low on average. About a fifth of the library was added after this comparison: most of its magnets, ordered alloys and semimetals, every crystal of over 24 atoms, and those with Pr, Nd or a noble gas. Eleven electron barriers with those metals, seven of them Cr's, were then 0.77 eV off, or 0.43 without Cr on BN, which was 2.2 eV too low. Three more were stopped unfinished.", "properties": {"electron barrier": {"bar": "missed, with an error in a change of substrate of 0.63 eV, against a bar of 0.40 and 1.31 for predicting no change", "least_change_taken_as_resolved": "0.65 eV"}, "hole barrier": {"bar": "missed, with an error in a change of substrate of 0.80 eV, against a bar of 0.40 and 1.71 for predicting no change", "least_change_taken_as_resolved": "0.8 eV"}}, "failed": {"a barrier's change between two metals on one substrate": "an error of 0.44 eV, against a bar of 0.40 and 0.38 for predicting no change", "work of separation": "an error in a change of 1.04 J/m², against a bar of 0.45 and 0.54 for predicting no change"}}, "known_limit": "Against measurements of liquid metals on crystals with a gap, this method's works of separation did worse than predicting no change. They are those of ideal, clean faces, and can be many times the measured ones, above all on diamond, SiC and nitrides. Where our DFT code holds a lanthanide's 4f shell in the core, it uses pslibrary's PAW files with an added f projector. That projector was set by agreement with VASP, so a repeat in VASP isn't wholly independent.", "warnings": ["The 4f electrons of Er are held in the core, as for a trivalent atom, by pslibrary's PAW files with an added f projector that was set by agreement with VASP.", "Nothing tests whether the two crystals would react, or whether this interface could be grown. Other faces, endings or oxygen contents can give very different values."], "caution": "Some of these results are doubtful; see the notes after them.", "substrate": {"formula": "BeO", "space_group": "P6_3mc", "lattice_lengths_A": [2.689, 2.689, 4.366], "face": "(0001)A", "cells_in_the_ending": 4, "outer_planes_before_relaxing": "O, Be₄ at 1.7 Å, O₄ at 2.2 Å", "hse06_gap_eV": 9.59, "r2scan_rvv10_gap_without_spin_orbit_coupling_eV": 8.51, "spin_orbit_coupling_included": false, "bare_ionisation_energy_eV": 9.86, "bare_electron_affinity_eV": 0.27}, "film": {"formula": "Er", "space_group": "P6_3/mmc", "lattice_lengths_A": [3.568, 3.568, 5.516], "face": "(0001)", "cells_in_the_ending": 1, "outer_planes_before_relaxing": "Er, Er at 2.8 Å", "note": "The lattice lengths are the unstrained crystal's, and the bare levels the strained film's.", "bare_work_function_eV": 3.44}, "fit": "7 cells of Er(0001) on 12 of BeO(0001)A, with [5-4-10] along [1-100], in 75.1 Å² and 251 atoms; the film is strained by −1.4% and −1.4% in the plane and +1.2% along its normal", "values": {"electron_barrier_eV": 3.42, "hole_barrier_eV": 6.17, "work_of_separation_J_per_m2": 2.31, "shortest_distance_across_A": 2.2, "interface_dipole_eV": -0.25}, "standard_errors": {}, "definitions": {"electron_barrier_eV": "The substrate's conduction edge less the Fermi level.", "hole_barrier_eV": "The Fermi level less the substrate's valence edge.", "work_of_separation_J_per_m2": "The energy to part the interface into two relaxed slabs, with the film still strained.", "shortest_distance_across_A": "The shortest distance between an atom of the substrate and one of the film.", "interface_dipole_eV": "How far joining raises the film's levels against the substrate's, from where a common vacuum level puts them."}, "search": ["the learned potential PET-MAD, with D3's dispersion, relaxed 32 placings of 2 pairs of endings, and has a work of separation of 2.53 J/m² for this one", "BeO(0001)A is made neutral by a partly filled outer plane, and ends, before relaxing and in 4 cells of its face, in O, Be₄ at 1.7 Å, O₄ at 2.2 Å", "Er ends, before relaxing and in one cell of its face, in Er, Er at 2.8 Å", "the potential has no spin, and was given Y in place of Er"], "other_endings": ["in the same DFT with BeO ending in Be₃, O₄ at 0.5 Å, Be₄ at 2.2 Å, O₄ at 2.7 Å, which ranks 0.21 J/m² behind: electron barrier 4.76 eV, hole barrier 4.84 eV, dipole +0.87 eV and work of separation 1.63 J/m² (its joined cell's furthest atom, of Er, moved 1.90 Å; less sure, for a field in a slab, states deep in a bare slab's gap and a rearranged joined cell)"], "bonding": "shortest distance across 2.20 Å (Er–O, the film's atom first); contacts within 1.17 times their covalent radii and 0.7 Å of both atoms' shortest: Er–O 12.0 per nm² at 2.20–2.59 Å, Er–Be 4.0 per nm² at 3.27–3.28 Å", "structure": {"cell_A": [[0.0, 9.314, 0.0], [-8.066, -4.657, 0.0], [0.0, 0.0, 46.08]], "symbols": "O O O Be Be Be Be O O O O Be Be Be Be O O O O Be Be Be Be O O O O Be Be Be Be O O O O Be Be Be Be O O O O Be Be Be Be O O O O Be Be Be Be O O O O Be Be Be Be O O O O Be Be Be Be O O O O Be Be Be Be O O O O Be Be Be Be O O O O Be Be Be Be O O O O Be Be Be Be O O O O Be Be Be Be O O O O Be Be Be Be O O O O Be Be Be Be O O O O Be Be Be Be O O O O Be Be Be Be O O O O Be Be Be Be O O O O Be Be Be Be O O O O Be Be Be Be O O O O Be Be Be Be O O O O Be Be Be Be O O O O Be Be Be Be O O O O Be Be Be Be O O O O Be Be Be Be O O O O Be Be Be Be O Er Er Er Er Er Er Er Er Er Er Er Er Er Er Er Er Er Er Er Er Er Er Er Er Er Er Er Er Er Er Er Er Er Er Er", "substrate_atoms": 216, "positions_from_the_learned_potential_A": [[-2.69, 3.11, 6.88], [-4.03, 0.78, 6.88], [-5.38, 3.11, 6.88], [-4.03, 3.61, 7.4], [-2.93, 1.69, 7.4], [-6.72, 3.88, 7.29], [-5.14, 1.69, 7.4], [-4.03, 3.9, 8.98], [-2.67, 1.55, 8.98], [-6.72, 3.88, 9.03], [-5.39, 1.55, 8.98], [-1.34, 0.78, 9.53], [-2.66, 3.12, 9.54], [-4.03, 0.74, 9.54], [-5.41, 3.12, 9.53], [-1.34, 0.78, 11.17], [-2.69, 3.1, 11.17], [-4.03, 0.78, 11.17], [-5.38, 3.1, 11.17], [-4.03, 3.88, 11.7], [-2.69, 1.55, 11.7], [-6.72, 3.88, 11.7], [-5.38, 1.55, 11.7], [-4.03, 3.88, 13.35], [-2.69, 1.55, 13.35], [-6.72, 3.88, 13.35], [-5.38, 1.55, 13.35], [-1.34, 0.78, 13.89], [-2.69, 3.1, 13.89], [-4.03, 0.78, 13.89], [-5.38, 3.1, 13.89], [-1.34, 0.78, 15.54], [-2.69, 3.1, 15.54], [-4.03, 0.78, 15.54], [-5.38, 3.1, 15.54], [-4.03, 3.88, 16.07], [-2.69, 1.55, 16.07], [-6.72, 3.88, 16.07], [-5.38, 1.55, 16.07], [-4.03, 3.88, 17.72], [-2.69, 1.55, 17.72], [-6.72, 3.88, 17.72], [-5.38, 1.55, 17.72], [-1.34, 0.78, 18.25], [-2.69, 3.1, 18.25], [-4.03, 0.78, 18.25], [-5.38, 3.1, 18.25], [-1.34, 0.78, 19.9], [-2.69, 3.1, 19.9], [-4.03, 0.78, 19.9], [-5.38, 3.1, 19.9], [-4.03, 3.88, 20.44], [-2.69, 1.55, 20.44], [-6.72, 3.88, 20.44], [-5.38, 1.55, 20.44], [-4.04, 3.86, 22.13], [-2.67, 1.56, 22.13], [-6.71, 3.86, 22.1], [-5.37, 1.55, 22.1], [-1.33, 0.79, 22.66], [-2.69, 3.1, 22.67], [-4.02, 0.85, 22.61], [-5.38, 3.08, 22.66], [-1.26, 0.81, 24.36], [-2.69, 3.11, 24.38], [-4.0, 0.77, 24.31], [-5.39, 3.02, 24.37], [-4.09, 3.81, 24.91], [-2.6, 1.55, 24.91], [-6.73, 3.83, 24.84], [-5.41, 1.37, 24.95], [-5.55, 0.68, 26.44], [-5.38, -1.55, 6.88], [-6.72, -3.88, 6.88], [-0.0, 3.11, 6.88], [-6.72, -1.05, 7.4], [-5.62, -2.96, 7.4], [-1.35, 3.88, 7.29], [-7.83, -2.96, 7.4], [-6.72, -0.76, 8.98], [-5.36, 6.2, 8.98], [-1.34, 3.88, 9.03], [-0.01, 1.55, 8.98], [-4.03, 5.43, 9.53], [-5.35, -1.54, 9.54], [-6.72, 5.4, 9.54], [-0.03, 3.12, 9.53], [-4.03, 5.43, 11.17], [-5.38, -1.55, 11.17], [-6.72, -3.88, 11.17], [-8.07, -1.55, 11.17], [-6.72, -0.78, 11.7], [-5.38, 6.21, 11.7], [-1.34, 3.88, 11.7], [-0.0, 1.55, 11.7], [-6.72, -0.78, 13.35], [-5.38, 6.21, 13.35], [-1.34, 3.88, 13.35], [-0.0, 1.55, 13.35], [-4.03, 5.43, 13.89], [-5.38, -1.55, 13.89], [-6.72, -3.88, 13.89], [-8.07, -1.55, 13.89], [-4.03, 5.43, 15.54], [-5.38, -1.55, 15.54], [-6.72, -3.88, 15.54], [-8.07, -1.55, 15.54], [-6.72, -0.78, 16.07], [-5.38, 6.21, 16.07], [-1.34, 3.88, 16.07], [-0.0, 1.55, 16.07], [-6.72, -0.78, 17.72], [-5.38, 6.21, 17.72], [-1.34, 3.88, 17.72], [-0.0, 1.55, 17.72], [-4.03, 5.43, 18.25], [-5.38, -1.55, 18.25], [-6.72, -3.88, 18.25], [-8.07, -1.55, 18.25], [-4.03, 5.43, 19.9], [-5.38, -1.55, 19.9], [-6.72, -3.88, 19.9], [-8.07, -1.55, 19.9], [-6.72, -0.78, 20.44], [-5.38, 6.21, 20.44], [-1.34, 3.88, 20.44], [-0.0, 1.55, 20.44], [-6.74, -0.77, 22.16], [-5.37, 6.19, 22.15], [-1.36, 3.89, 22.13], [-0.01, 1.55, 22.1], [-3.98, 5.38, 22.61], [-5.38, -1.56, 22.48], [-6.78, 5.38, 22.58], [-0.08, 3.08, 22.61], [-4.06, 5.4, 24.3], [-5.38, -1.55, 24.22], [-6.71, 5.38, 24.23], [-0.02, 3.14, 24.31], [-6.75, -0.75, 24.21], [-5.4, 6.17, 24.22], [-1.39, 3.96, 24.91], [-7.9, -3.04, 24.95], [-7.23, -2.82, 26.44], [-8.07, 3.11, 6.88], [-1.34, 5.43, 6.88], [-2.69, -1.55, 6.88], [-1.35, 8.27, 7.4], [-0.24, 6.35, 7.4], [-4.03, -0.77, 7.29], [-2.45, 6.35, 7.4], [-1.34, -0.76, 8.98], [-8.05, 1.55, 8.98], [-4.03, -0.78, 9.03], [-2.7, 6.2, 8.98], [-6.72, 0.78, 9.53], [-8.04, 3.12, 9.54], [-1.34, 5.4, 9.54], [-2.72, -1.54, 9.53], [-6.72, 0.78, 11.17], [-0.0, 7.76, 11.17], [-1.34, 5.43, 11.17], [-2.69, -1.55, 11.17], [-1.34, 8.54, 11.7], [-0.0, 6.21, 11.7], [-4.03, -0.78, 11.7], [-2.69, 6.21, 11.7], [-1.34, 8.54, 13.35], [-0.0, 6.21, 13.35], [-4.03, -0.78, 13.35], [-2.69, 6.21, 13.35], [-6.72, 0.78, 13.89], [-0.0, 7.76, 13.89], [-1.34, 5.43, 13.89], [-2.69, -1.55, 13.89], [-6.72, 0.78, 15.54], [-0.0, 7.76, 15.54], [-1.34, 5.43, 15.54], [-2.69, -1.55, 15.54], [-1.34, 8.54, 16.07], [-0.0, 6.21, 16.07], [-4.03, -0.78, 16.07], [-2.69, 6.21, 16.07], [-1.34, 8.54, 17.72], [-0.0, 6.21, 17.72], [-4.03, -0.78, 17.72], [-2.69, 6.21, 17.72], [-6.72, 0.78, 18.25], [-0.0, 7.76, 18.25], [-1.34, 5.43, 18.25], [-2.69, -1.55, 18.25], [-6.72, 0.78, 19.9], [-0.0, 7.76, 19.9], [-1.34, 5.43, 19.9], [-2.69, -1.55, 19.9], [-1.34, 8.54, 20.44], [-0.0, 6.21, 20.44], [-4.03, -0.78, 20.44], [-2.69, 6.21, 20.44], [-1.33, -0.76, 22.1], [-0.03, 6.21, 22.1], [-4.02, -0.76, 22.16], [-2.69, 6.2, 22.1], [-6.74, 0.85, 22.58], [-0.0, 7.76, 22.62], [-1.36, 5.44, 22.66], [-2.61, 7.74, 22.58], [-6.77, 0.79, 24.23], [-0.0, 7.76, 24.27], [-1.42, 5.49, 24.36], [-2.65, -1.52, 24.23], [-1.3, 8.56, 24.84], [-0.05, 6.24, 24.84], [-4.0, -0.77, 24.2], [-2.83, 6.32, 24.95], [-3.36, 6.79, 26.44], [-4.99, 5.77, 39.2], [-6.54, 4.44, 36.4], [-5.0, 5.77, 33.47], [-6.52, 4.44, 30.55], [-5.13, 5.74, 27.32], [-1.53, 6.43, 39.2], [-3.08, 5.11, 36.4], [-1.54, 6.44, 33.47], [-3.15, 5.09, 30.56], [-1.57, 6.39, 27.71], [-2.68, 3.1, 39.2], [-4.23, 1.78, 36.4], [-2.69, 3.11, 33.47], [-4.18, 1.72, 30.55], [-2.7, 3.1, 27.76], [-6.14, 2.44, 39.2], [-7.69, 1.11, 36.4], [-6.15, 2.44, 33.47], [-7.69, 1.1, 30.54], [-6.11, 2.43, 27.71], [-7.29, -0.89, 39.2], [-0.77, 2.44, 36.4], [-7.3, -0.88, 33.47], [-0.75, 2.51, 30.55], [-7.26, -0.76, 27.31], [-0.38, 0.44, 39.2], [-1.93, -0.88, 36.4], [-0.39, 0.45, 33.47], [-1.93, -0.88, 30.54], [-0.4, 0.48, 27.71], [-3.84, -0.22, 39.2], [-5.38, -1.55, 36.4], [-3.85, -0.22, 33.47], [-5.38, -1.55, 30.36], [-3.75, -0.32, 27.31]], "relaxed_positions_A": [[-2.69, 3.11, 6.88], [-4.03, 0.78, 6.88], [-5.38, 3.11, 6.88], [-4.03, 3.61, 7.4], [-2.93, 1.69, 7.4], [-6.72, 3.88, 7.29], [-5.14, 1.69, 7.4], [-4.03, 3.9, 8.98], [-2.67, 1.55, 8.98], [-6.72, 3.88, 9.03], [-5.39, 1.55, 8.98], [-1.34, 0.78, 9.53], [-2.66, 3.12, 9.54], [-4.03, 0.74, 9.54], [-5.41, 3.12, 9.53], [-1.34, 0.78, 11.17], [-2.69, 3.1, 11.17], [-4.03, 0.78, 11.17], [-5.38, 3.1, 11.17], [-4.03, 3.88, 11.7], [-2.69, 1.55, 11.7], [-6.72, 3.88, 11.7], [-5.38, 1.55, 11.7], [-4.03, 3.88, 13.35], [-2.69, 1.55, 13.35], [-6.72, 3.88, 13.35], [-5.38, 1.55, 13.35], [-1.34, 0.78, 13.89], [-2.69, 3.1, 13.89], [-4.03, 0.78, 13.89], [-5.38, 3.1, 13.89], [-1.34, 0.78, 15.54], [-2.69, 3.1, 15.54], [-4.03, 0.78, 15.54], [-5.38, 3.1, 15.54], [-4.03, 3.88, 16.07], [-2.69, 1.55, 16.07], [-6.72, 3.88, 16.07], [-5.38, 1.55, 16.07], [-4.03, 3.88, 17.72], [-2.69, 1.55, 17.72], [-6.72, 3.88, 17.72], [-5.38, 1.55, 17.72], [-1.34, 0.78, 18.25], [-2.69, 3.1, 18.25], [-4.03, 0.78, 18.25], [-5.38, 3.1, 18.25], [-1.34, 0.78, 19.9], [-2.69, 3.1, 19.9], [-4.03, 0.78, 19.9], [-5.38, 3.1, 19.9], [-4.03, 3.88, 20.44], [-2.69, 1.55, 20.44], [-6.72, 3.88, 20.44], [-5.38, 1.55, 20.44], [-4.03, 3.86, 22.1], [-2.67, 1.56, 22.1], [-6.71, 3.86, 22.08], [-5.37, 1.55, 22.07], [-1.33, 0.79, 22.68], [-2.69, 3.1, 22.69], [-4.01, 0.83, 22.61], [-5.38, 3.08, 22.68], [-1.26, 0.82, 24.33], [-2.69, 3.11, 24.34], [-4.0, 0.76, 24.26], [-5.39, 3.01, 24.33], [-4.08, 3.8, 24.97], [-2.59, 1.55, 24.97], [-6.71, 3.83, 24.9], [-5.39, 1.38, 24.93], [-5.49, 0.7, 26.42], [-5.38, -1.55, 6.88], [-6.72, -3.88, 6.88], [-0.0, 3.11, 6.88], [-6.72, -1.05, 7.4], [-5.62, -2.96, 7.4], [-1.35, 3.88, 7.29], [-7.83, -2.96, 7.4], [-6.72, -0.76, 8.98], [-5.36, 6.2, 8.98], [-1.34, 3.88, 9.03], [-0.01, 1.55, 8.98], [-4.03, 5.43, 9.53], [-5.35, -1.54, 9.54], [-6.72, 5.4, 9.54], [-0.03, 3.12, 9.53], [-4.03, 5.43, 11.17], [-5.38, -1.55, 11.17], [-6.72, -3.88, 11.17], [-8.07, -1.55, 11.17], [-6.72, -0.78, 11.7], [-5.38, 6.21, 11.7], [-1.34, 3.88, 11.7], [0.0, 1.55, 11.7], [-6.72, -0.78, 13.35], [-5.38, 6.21, 13.35], [-1.34, 3.88, 13.35], [0.0, 1.55, 13.35], [-4.03, 5.43, 13.89], [-5.38, -1.55, 13.89], [-6.72, -3.88, 13.89], [-8.07, -1.55, 13.89], [-4.03, 5.43, 15.54], [-5.38, -1.55, 15.54], [-6.72, -3.88, 15.54], [-8.07, -1.55, 15.54], [-6.72, -0.78, 16.07], [-5.38, 6.21, 16.07], [-1.34, 3.88, 16.07], [0.0, 1.55, 16.07], [-6.72, -0.78, 17.72], [-5.38, 6.21, 17.72], [-1.34, 3.88, 17.72], [0.0, 1.55, 17.72], [-4.03, 5.43, 18.25], [-5.38, -1.55, 18.25], [-6.72, -3.88, 18.25], [-8.07, -1.55, 18.25], [-4.03, 5.43, 19.9], [-5.38, -1.55, 19.9], [-6.72, -3.88, 19.9], [-8.07, -1.55, 19.9], [-6.72, -0.78, 20.44], [-5.38, 6.21, 20.44], [-1.34, 3.88, 20.44], [0.0, 1.55, 20.44], [-6.73, -0.77, 22.09], [-5.38, 6.2, 22.09], [-1.36, 3.89, 22.1], [-0.0, 1.56, 22.07], [-4.0, 5.39, 22.61], [-5.38, -1.55, 22.5], [-6.76, 5.39, 22.59], [-0.06, 3.09, 22.61], [-4.06, 5.41, 24.25], [-5.38, -1.55, 24.22], [-6.7, 5.4, 24.21], [-0.0, 3.14, 24.25], [-6.74, -0.75, 24.38], [-5.39, 6.17, 24.38], [-1.39, 3.96, 24.97], [-7.91, -3.02, 24.93], [-7.27, -2.77, 26.41], [-8.07, 3.11, 6.88], [-1.34, 5.43, 6.88], [-2.69, -1.55, 6.88], [-1.35, 8.27, 7.4], [-0.24, 6.35, 7.4], [-4.03, -0.77, 7.29], [-2.45, 6.35, 7.4], [-1.34, -0.76, 8.98], [-8.05, 1.55, 8.98], [-4.03, -0.78, 9.03], [-2.7, 6.2, 8.98], [-6.72, 0.78, 9.53], [-8.04, 3.12, 9.54], [-1.34, 5.4, 9.54], [-2.72, -1.54, 9.53], [-6.72, 0.78, 11.17], [0.0, 7.76, 11.17], [-1.34, 5.43, 11.17], [-2.69, -1.55, 11.17], [-1.34, 8.54, 11.7], [0.0, 6.21, 11.7], [-4.03, -0.78, 11.7], [-2.69, 6.21, 11.7], [-1.34, 8.54, 13.35], [0.0, 6.21, 13.35], [-4.03, -0.78, 13.35], [-2.69, 6.21, 13.35], [-6.72, 0.78, 13.89], [0.0, 7.76, 13.89], [-1.34, 5.43, 13.89], [-2.69, -1.55, 13.89], [-6.72, 0.78, 15.54], [0.0, 7.76, 15.54], [-1.34, 5.43, 15.54], [-2.69, -1.55, 15.54], [-1.34, 8.54, 16.07], [0.0, 6.21, 16.07], [-4.03, -0.78, 16.07], [-2.69, 6.21, 16.07], [-1.34, 8.54, 17.72], [0.0, 6.21, 17.72], [-4.03, -0.78, 17.72], [-2.69, 6.21, 17.72], [-6.72, 0.78, 18.25], [0.0, 7.76, 18.25], [-1.34, 5.43, 18.25], [-2.69, -1.55, 18.25], [-6.72, 0.78, 19.9], [0.0, 7.76, 19.9], [-1.34, 5.43, 19.9], [-2.69, -1.55, 19.9], [-1.34, 8.54, 20.44], [0.0, 6.21, 20.44], [-4.03, -0.78, 20.44], [-2.69, 6.21, 20.44], [-1.33, -0.76, 22.08], [-0.02, 6.21, 22.08], [-4.03, -0.77, 22.09], [-2.69, 6.21, 22.07], [-6.74, 0.83, 22.59], [-0.0, 7.76, 22.64], [-1.36, 5.44, 22.68], [-2.63, 7.75, 22.59], [-6.76, 0.78, 24.21], [-0.0, 7.76, 24.26], [-1.42, 5.49, 24.33], [-2.67, -1.52, 24.21], [-1.3, 8.57, 24.9], [-0.05, 6.23, 24.89], [-3.99, -0.77, 24.38], [-2.83, 6.3, 24.92], [-3.36, 6.72, 26.41], [-4.97, 5.76, 38.94], [-6.52, 4.43, 36.14], [-4.98, 5.76, 33.22], [-6.48, 4.44, 30.48], [-5.05, 5.71, 27.4], [-1.51, 6.42, 38.94], [-3.06, 5.1, 36.14], [-1.52, 6.43, 33.22], [-3.11, 5.11, 30.49], [-1.57, 6.4, 27.66], [-2.66, 3.1, 38.94], [-4.21, 1.77, 36.14], [-2.67, 3.1, 33.22], [-4.16, 1.71, 30.48], [-2.68, 3.1, 27.85], [-6.12, 2.43, 38.94], [-7.67, 1.1, 36.14], [-6.13, 2.44, 33.22], [-7.66, 1.1, 30.48], [-6.09, 2.42, 27.66], [-7.27, -0.9, 38.94], [-0.76, 2.44, 36.14], [-7.28, -0.89, 33.22], [-0.69, 2.51, 30.49], [-7.3, -0.8, 27.41], [-0.36, 0.43, 38.94], [-1.91, -0.89, 36.14], [-0.37, 0.44, 33.22], [-1.9, -0.87, 30.49], [-0.38, 0.49, 27.66], [-3.82, -0.23, 38.94], [-5.36, -1.56, 36.14], [-3.83, -0.22, 33.22], [-5.34, -1.56, 30.29], [-3.76, -0.24, 27.41]], "largest_force_eV_per_A": 0.026}, "notes_on_the_results": {"warnings": ["Alone, the slab of BeO carries a field, by which its bare levels were moved 1.51 eV.", "Alone, the slab of BeO has states deep in its gap, as a face that isn't fully reconstructed does. Its bare levels, the dipole and the work may therefore be far from a real surface's.", "Alone, the slab of BeO has rearranged, moving an atom of O by 1.6 Å. Its bare levels are that slab's, and the work is measured against it."]}, "run_times": ["structure search with the learned potential PET-MAD and D3 (251 atoms): 1,191 s on 16 vCPUs (AMD EPYC).", "r²SCAN+rVV10 potentials and edges of a bulk crystal in our DFT code (4 atoms): 3 s on 16 vCPUs (AMD EPYC).", "HSE06 band edges of a bulk crystal in our DFT code (4 atoms): 4 s on 16 vCPUs (AMD EPYC).", "r²SCAN+rVV10 relaxation of a slab in our DFT code, 4 runs (35 to 251 atoms): 75 to 672 s each on 16 vCPUs (AMD EPYC, Intel Xeon).", "r²SCAN+rVV10 single point of a slab in our DFT code, 4 runs (35 to 251 atoms): 35 to 694 s each on 16 vCPUs (AMD EPYC, Intel Xeon).", "r²SCAN+rVV10 relaxation of a slab in our DFT code (251 atoms): 4,408 s on 16 vCPUs (Intel Xeon).", "r²SCAN+rVV10 relaxation of a slab in our DFT code (251 atoms): 3,249 s on 16 vCPUs (AMD EPYC).", "r²SCAN+rVV10 single point of a slab in our DFT code (251 atoms): 6,336 s on 16 vCPUs (AMD EPYC)."]}